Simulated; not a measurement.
{"property": "binding of a point defect to a dislocation", "host": "Ta", "host_structure": "bcc", "dislocation": "1/2⟨111⟩ screw dislocation", "burgers_vector": "1/2⟨111⟩, 2.84 Å long", "line": "⟨111⟩", "defect": "Cr in place of Ta", "series": ["Substitutes for Ta, and its vacancy, at the 1/2⟨111⟩ screw dislocation in Ta, by defect", "Cr in place of Ta at the dislocations of Ta, by dislocation", "Substitutional Cr at the 1/2⟨111⟩ screw dislocation in bcc elements, by host"], "definition": "The defect's energy in the perfect crystal less that at its best place found at the core, each over the same cell without it, so that a positive value means attraction. The defect is defined by the atoms added and removed, and may take any shape.", "cell": "A periodic cell of 405 atoms, 8.5 Å long along the line, has two straight dislocations of opposite sign. Each lies 20 Å from the nearest other, and the cell was strained to cancel its mean normal stresses across the line, which leaves shear stresses of up to 0.2 GPa. One dislocation takes the defect.", "method": "Plane-wave PAW DFT in our DFT code, at 0 K, with no vibrations or spin–orbit coupling. Every run has a cutoff of 330 eV (the middle of its fade, and below the program's default for many elements), with our DFT code's larger frozen core for Ta, and Gaussian smearing of 0.25 eV. PBEsol relaxed the structures, at its own lattice. The values in r²SCAN and RPBE are single points on those, scaled to each one's own volume. Each supercell's energy follows our DFT code's search for lower electronic states, magnetic ones included. The reference is a perfect supercell of 216 atoms with the same length along the line. Forces are under 0.02 eV/Å, with the atoms over 11 Å across the line from the defect held, on a 1×1×2 k-mesh that is shifted by a quarter step. Half-shifted meshes of 2×2×7 and 3×3×7 in the two cells, run from the same moments with no new search, change PBEsol's binding by -0.02 eV, which is added to each method's value. They also decide between places within 0.08 eV.", "search": "At the core the learned potential PET-OMat made 29 relaxations, from unlike sites and from random leaps. DFT relaxed 5 structures: the lowest of those and some sites picked for their strain or bonding. The perfect crystal was searched likewise, with 1 in DFT.", "known_errors": "This kind of calculation narrowly missed its check against measurements. r²SCAN gave 9 of 13 bindings within a factor of 1.5 (median error 18%), while H in Al, N in Fe, O in Ta and Ag in Al were 36 to 70% too weak. Differences between like cases had 13 of 16 signs right, but a median error of 53%, where 50% was allowed. That covers only the hosts Al, Fe, Ni, Cu, Ag, Ta and W. In a test with embedded-atom potentials, this cell bound a vacancy 1% more strongly in W and 7% more strongly in Fe than a cell over twice as wide. In 5 DFT repeats, a line at least half as long again changed the binding by 0.015 eV (3%) on average. In 11 random cases, a search twice as wide and from another seed changed none by over 0.03 eV (3%). On nine bindings in Al, Cu, Mo and W, eight of them in smaller cells, r²SCAN in VASP differed by 0.012 eV (2%) on average, and by at most 0.035 eV (9%). On 27 in Al, Nb and Ta it differed by 0.029 eV (4%) on average, and most for Fe, whose moments differed too: by 0.12 eV (14%) in Ta, and by 0.23 eV in Nb, where our DFT code found no binding. In 58 tests of r²SCAN, PBEsol and RPBE on small cells, these settings gave forces within 0.5% of those at 600 eV with the default cores.", "binding_energy_eV": {"PBEsol": 0.04, "r²SCAN": 0.03, "RPBE": 0.04}, "agreement": "At least one is within 0.03 eV of zero, so the sign is unsure. They span 0.01 eV, or 27% of their mean size.", "by_place": {"about": "PBEsol's binding at each unlike place that it relaxed, on the relaxations' mesh, plus the finer meshes' change of the best place's binding. So the other rows can be 0.1 eV off.", "columns": ["x from the core's middle (Å)", "y", "the clean site's volume (% over the crystal's)", "nearest atoms", "binding (eV)"], "rows": [[2.6, 1.5, 0.6, "12 Ta at 2.65–3.30 Å", 0.04], [-3.0, 1.5, 0.5, "12 Ta at 2.65–3.30 Å", 0.04], [-1.6, -5.6, -0.3, "10 Ta at 2.66–3.19 Å", 0.03], [-9.6, -10.2, 0.1, "14 Ta at 2.74–3.31 Å", -0.02, "between the dislocations"], [-0.2, 1.5, 2.5, "11 Ta at 2.67–3.32 Å", -0.14]]}, "structures_in_PBEsol": {"about": "Of the main states. Atoms are given in Å from the guest, with z along the line, and at the core y normal to {110}. The crystal's nearest neighbours are 2.84 Å apart. A Löwdin charge depends on its basis, and suits only a comparison of the two places.", "clean_core": {"atoms_unlike_the_crystal's_by_common_neighbour_analysis_in_2.84_ang_of_line": {"other": 3}}, "at_the_core": {"ang_from_the_core's_middle": 3.0, "clean_site's_Voronoi_volume_percent_over_the_crystal's": 0.6, "nearest_atoms": "12 Ta at 2.65–3.30 Å", "ang_off_its_site": 0.04, "host_atoms_that_moved_over_0.3_bonds": 0, "Lowdin_charge_e": 0.34, "moment_added_to_the_cell_muB": 0.0, "atoms": ["Cr 0.00 0.00 0.00", "Ta 2.52 -0.06 0.82", "Ta 1.22 2.21 -0.82", "Ta -2.65 -0.02 -0.49", "Ta -1.34 -2.29 0.50", "Ta -0.06 -0.03 -2.76", "Ta -0.05 -0.04 2.76", "Ta -1.39 2.24 1.22", "Ta 1.24 -2.33 -1.23", "Ta 1.26 -2.38 1.60", "Ta -1.42 2.28 -1.61", "Ta 2.61 -0.06 -2.01", "Ta 1.27 2.28 2.01", "Ta -2.79 -0.04 2.36", "Ta -1.43 -2.40 -2.36"]}, "in_the_perfect_crystal": {"nearest_atoms": "14 Ta at 2.75–3.29 Å", "ang_off_its_site": 0.0, "host_atoms_that_moved_over_0.3_bonds": 0, "Lowdin_charge_e": 0.34, "moment_added_to_the_cell_muB": 0.0, "atoms": ["Cr 0.00 0.00 0.00", "Ta -1.30 -2.24 0.92", "Ta 1.30 2.25 -0.92", "Ta 1.30 -2.25 -0.92", "Ta -1.30 2.25 0.92", "Ta -2.60 0.00 -0.92", "Ta 2.60 0.00 0.92", "Ta 0.00 0.00 2.78", "Ta 0.00 0.00 -2.78", "Ta -1.34 -2.32 -1.90", "Ta 1.34 2.32 1.90", "Ta 1.34 -2.32 1.91", "Ta -2.68 0.00 1.91", "Ta -1.34 2.32 -1.91", "Ta 2.68 0.00 -1.91"]}}, "run_times": ["PBEsol relaxation of the host alone in the dipole's cell, with a search for lower electronic states, in our DFT code (405 atoms): 93 s on one H100.", "a search of a defect's sites and shapes, with the learned potential PET-OMat, 2 runs (216 to 405 atoms): 53 to 68 s each on 16 vCPUs (AMD EPYC).", "PBEsol relaxation of the defect in the dipole's cell, with a search for lower electronic states, in our DFT code, 5 runs (405 atoms): 75 to 87 s each on one H100.", "PBEsol single point of the host alone in the dipole's cell, on a finer mesh, in our DFT code (405 atoms): 29 s on one H200.", "PBEsol single point of the defect in the dipole's cell, on a finer mesh, in our DFT code, 3 runs (405 atoms): 31 to 32 s each on one H100.", "r²SCAN single point of the defect in the dipole's cell, with a search for lower electronic states, in our DFT code (405 atoms): 118 s on one H100.", "r²SCAN single point of the host alone in the dipole's cell, with a search for lower electronic states, in our DFT code (405 atoms): 117 s on one H200.", "RPBE single point of the defect in the dipole's cell, with a search for lower electronic states, in our DFT code (405 atoms): 60 s on one H100.", "RPBE single point of the host alone in the dipole's cell, with a search for lower electronic states, in our DFT code (405 atoms): 63 s on one H200.", "PBEsol relaxation of the host alone in the perfect supercell, with a search for lower electronic states, in our DFT code (216 atoms): 680 s on 16 vCPUs (AMD EPYC).", "PBEsol relaxation of the defect in the perfect supercell, with a search for lower electronic states, in our DFT code (216 atoms): 28 s on one H100.", "PBEsol single point of the host alone in the perfect supercell, on a finer mesh, in our DFT code (216 atoms): 20 s on one H200.", "PBEsol single point of the defect in the perfect supercell, on a finer mesh, in our DFT code (216 atoms): 21 s on one H100.", "r²SCAN single point of the defect in the perfect supercell, with a search for lower electronic states, in our DFT code (216 atoms): 36 s on one H100.", "r²SCAN single point of the host alone in the perfect supercell, with a search for lower electronic states, in our DFT code (216 atoms): 1,587 s on 16 vCPUs (AMD EPYC).", "RPBE single point of the defect in the perfect supercell, with a search for lower electronic states, in our DFT code (216 atoms): 24 s on one H100.", "RPBE single point of the host alone in the perfect supercell, with a search for lower electronic states, in our DFT code (216 atoms): 688 s on 16 vCPUs (AMD EPYC)."]}